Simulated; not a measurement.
{"formula": "LiLuP2S6", "space_group": "C2/c", "property": "effective masses", "method": {"name": "r²SCAN+rVV10 without spin–orbit coupling or phonons, as the bare bands' conductivity masses, averaged over each edge's carriers at 300 K", "program": "The DFT code and BoltzTraP2 26.3.1", "known_error": "In our tests against HSE06 with spin–orbit coupling, r²SCAN's mean masses were 8% off for the electrons of 12 semiconductors and 13% off for the holes of nine, which were mostly too light."}, "notes": ["The layers lie in the ab plane.", "A carrier's mass is the harmonic mean over directions.", "The distance to the next band is the least at one k-point, among the states within 0.1 eV of the edge.", "Coordinates of k are in the reciprocal axes of the conventional cell.", "The remaining notes are on the crystal's structure and ground state.", "The gap in r²SCAN+rVV10 is typically 20 to 30% too narrow, by our tests."], "values": {"electron_mass_mₑ": 1.2, "electron_masses_by_direction_mₑ": {"along b": 0.77, "along a": 0.95, "normal to the ab plane": 5.1}, "electron_mass_within_layers_mₑ": 0.86, "electron_density_of_states_mass_mₑ": 2.0, "effective_density_of_conduction_states_at_300_K_per_cm3": 7.1e+19, "conduction_bottom_at": "near k = (0.06, 1, −0.49)", "distance_to_the_next_conduction_band_eV": 0.0, "hole_mass_mₑ": 2.5, "hole_masses_by_direction_mₑ": {"at 19° from a": 1.3, "at 19° from the normal to the ab plane": 3.6, "along b": 6.7}, "hole_mass_within_layers_mₑ": 2.3, "hole_density_of_states_mass_mₑ": 5.6, "effective_density_of_valence_states_at_300_K_per_cm3": 3.3e+20, "valence_top_at": "zone-boundary point k = (0.5, 0.5, 0)", "distance_to_the_next_valence_band_eV": 0.0}, "structure": {"cell": {"a": 7.022, "b": 10.938, "c": 11.721, "beta": 94.63}, "sites": [["Li", "4e", 0, 0.1431, 0.25], ["Lu", "4e", 0, 0.505, 0.25], ["P", "8f", 0.1459, 0.1733, 0.7191], ["S", "8f", 0.1621, 0.3268, 0.6231], ["S", "8f", 0.1683, 0.0202, 0.6232], ["S", "8f", 0.1711, 0.3265, 0.1372]], "relaxed_in": "r²SCAN+rVV10", "starting_structure": "a guess, made by putting other elements into another crystal's structure, and relaxing or resizing it with learned potentials"}, "ground_state": {"method": "r²SCAN+rVV10", "program": "dft", "energy_above_hull_meV_per_atom": 0, "magnetic_order": "none"}, "run_times": {"this_property": ["r²SCAN+rVV10 single point with band energies, 6 runs (20 atoms, 24 k-points): from 10 s (bands at 39 k-points) to 40 s (bands at 320 k-points) on 16 vCPUs (Intel Xeon), summing to 2.5 min.", "r²SCAN+rVV10 single point with band energies (20 atoms, 24 k-points, bands at 1 k-point): 13 s on 4 vCPUs (Intel Xeon).", "BoltzTraP2, band interpolation and Boltzmann transport (20 atoms, 10 bands, 651 irreducible k-points): 25 s on 4 vCPUs (AMD EPYC).", "Together these used 43 vCPU-minutes."]}}